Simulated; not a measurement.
{"series": "The size of Cr on a site of Si in crystals with a gap, at the charge +1", "what_changes": "the host", "about": "These values are gathered from the members' own records, and the series may have further members that aren't given here. A pair of members is compared in the methods that have both. The methods disagree on it if two put it in opposite orders, each by more than any stated margin, and it's otherwise too close to tell if one is within that margin. Signs are counted likewise. A percentage is null where the mean size is within the margin. Agreement between methods doesn't show that they're right.", "quantities": [{"quantity": "the relaxation volume with the Fermi level tied to the conduction band's edge, in Å³", "methods_and_checks": ["Plane-wave PAW DFT, from supercells' stresses, with each method on its own lattice. Against measurements, and as a share of their mean size, HSE06 missed the volumes of 12 dopants in Si, Ge, GaAs and diamond by 20% on average, the pressure shifts of 16 levels in Si, Ge, GaAs and InP by 19%, and the traceless dipoles of 6 defects in Si and diamond by 26%, with every clear sign right. Most of those levels' shifts are largely the band's own. No other host was checked, and so no oxide or nitride."], "members": [{"member": "3C-SiC", "HSE06": 0.5, "DD-r²SCAN": 0.8, "r²SCAN": 0.9}, {"member": "4H-SiC", "HSE06": 1.4, "DD-r²SCAN": 1.7, "r²SCAN": 1.8}, {"member": "α-quartz", "note": "This volume may depend on the supercell."}]}]}